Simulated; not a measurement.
{"series": "Adsorption of the compounds MCp2 on bare bixbyite In₂O₃(111)", "what_changes": "the central atom M", "about": "These values are gathered from the members' own records, and the series may have further members that aren't given here. A pair of members is compared in the methods that have both. The methods disagree on it if two put it in opposite orders, each by more than any stated margin, and it's otherwise too close to tell if one is within that margin. Signs are counted likewise. A percentage is null where the mean size is within the margin. Agreement between methods doesn't show that they're right.", "quantities": [{"quantity": "adsorption energy, in eV", "methods_and_checks": ["Plane-wave PAW DFT, with one adsorbate in a periodic slab's cell. A learned potential proposed the poses, r²SCAN+rVV10 relaxed the best, and the other functionals took its lowest structure, which they relaxed again on metals and left as it was elsewhere, so another form may be lower in them. Each value is for the lowest structure found in which the adsorbate stays whole, counted from the clean slab and the free adsorbate, and is negative for binding. A member that reacted in every start, or in effect in its lowest structure, is missing. Reactions weren't searched for and no barrier was calculated, so a member with no remark on a lower product may be only metastable too. Members can also differ in their cell, as each one's coverage shows, and unlike surfaces in their slab's thickness and in how fully they're ended."], "members": [{"member": "MgCp2", "note": "0.6 per nm²; Mg bonded to the surface's O at 1.93 Å, with 3 Mg–C bonds much stretched; its class is unchecked against measurements; its own record has a doubt", "r²SCAN+rVV10": -1.98, "rev-vdW-DF2": -1.69, "RPBE-D3": -1.74, "HSE06-D3": -2.08, "ωB97M-V": -2.0}, {"member": "CoCp2", "note": "0.6 per nm²; no bond to the surface; on a denser k-mesh than usual; this state may have a partly filled band, so its energy may depend more than usual on the coverage; its class is unchecked against measurements; its own record has a doubt", "r²SCAN+rVV10": -1.53, "rev-vdW-DF2": -1.86, "RPBE-D3": -1.69}, {"member": "RuCp2", "note": "0.6 per nm²; no bond to the surface; its class is unchecked against measurements", "r²SCAN+rVV10": -1.16, "rev-vdW-DF2": -0.9, "RPBE-D3": -0.87, "HSE06-D3": -1.17, "ωB97M-V": -1.17}], "agreement": {"margin": 0.05, "all methods": {"on_each_member's_sign": {"agree": 3, "disagree": 0}, "on_each_pair's_order": {"agree": 2, "disagree": 1}}, "rev-vdW-DF2 against r²SCAN+rVV10": {"on_each_member's_sign": {"agree": 3, "disagree": 0}, "on_each_pair's_order": {"agree": 2, "disagree": 1}, "mean_difference": 0.0733, "mean_absolute_difference_as_percent_of_the_mean_size": 18.8, "mean_absolute_difference_in_changes_between_members_as_percent_of_their_mean_size": 75.6}, "RPBE-D3 against r²SCAN+rVV10": {"on_each_member's_sign": {"agree": 3, "disagree": 0}, "on_each_pair's_order": {"agree": 2, "disagree": 0, "too_close_to_tell": 1}, "mean_difference": 0.123, "mean_absolute_difference_as_percent_of_the_mean_size": 14.8, "mean_absolute_difference_in_changes_between_members_as_percent_of_their_mean_size": 54.9}, "HSE06-D3 against r²SCAN+rVV10": {"on_each_member's_sign": {"agree": 2, "disagree": 0}, "on_each_pair's_order": {"agree": 1, "disagree": 0}, "mean_difference": -0.055, "mean_absolute_difference_as_percent_of_the_mean_size": 3.5, "mean_absolute_difference_in_changes_between_members_as_percent_of_their_mean_size": 11.0}, "ωB97M-V against r²SCAN+rVV10": {"on_each_member's_sign": {"agree": 2, "disagree": 0}, "on_each_pair's_order": {"agree": 1, "disagree": 0}, "mean_difference": -0.015, "mean_absolute_difference_as_percent_of_the_mean_size": 1.0, "mean_absolute_difference_in_changes_between_members_as_percent_of_their_mean_size": 1.2}}}]}